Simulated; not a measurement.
{"formula": "Ba9SrTi10O30", "space_group": "P4", "property": "the electronic and static permittivities, Born charges and optical vibrations at Γ", "method": {"name": "the dielectric response, starting from the crystal as relaxed in r²SCAN+D4", "program": "our DFT code", "run_in": "r²SCAN+D4", "as_run": ["Our DFT code calculated the response to a field by perturbation theory in r²SCAN, and the vibrations at Γ from displacements in r²SCAN+D4, for the relaxed crystal."], "by_quantity": ["birefringence: r²SCAN, of the electrons alone, at long wavelengths; in size", "electronic permittivity: r²SCAN", "refractive index: r²SCAN, of the electrons alone, at long wavelengths"], "in_general": "Perturbation theory gives the electronic permittivity and, except in most magnets, the Born charges. Where it can't take the ground state's functional, another stands in. Harmonic vibrations give the ions' part. Against measurements, r²SCAN's electronic permittivity was typically 5% off (HSE06's 2%), at worst 31% high or 66% low, and the top frequency 3%. Across 120 crystals, r²SCAN's static permittivity was typically 4% off below 20, and 21% above. Our DFT code gives the electrons' response and force constants. A repeat uses VASP. Our own scripts take slopes where runs give only forces or Berry phases, impose symmetry and sum rules, find the modes, and apply Gonze and Lee's formulas.", "caveats": ["But for a few atoms, the crystal's cell is nearly 10 copies of a smaller one. The smaller cell's bands and phonon branches are folded into this one's zone, so a gap may be direct, or a state or mode lie at Γ, only by that folding.", "The real crystal has Ba and Sr at random. This is an ordered model of it, in a supercell of ten formula units."]}, "notes": ["Our DFT code calculated the response to a field by perturbation theory in r²SCAN, and the vibrations at Γ from displacements in r²SCAN+D4, for the relaxed crystal.", "But for a few atoms, the crystal's cell is nearly 10 copies of a smaller one. The smaller cell's bands and phonon branches are folded into this one's zone, so a gap may be direct, or a state or mode lie at Γ, only by that folding."], "caution": "Some of these results are doubtful; see the notes after them.", "structure": {"cell": {"a": 8.855, "c": 8.142}, "sites": [["Ba", "1a", 0, 0, 0], ["Ba", "4d", 0.1995, 0.4007, -0.0004], ["Ba", "4d", 0.1997, 0.4004, 0.5], ["Sr", "1a", 0, 0, 0.4927], ["Ti", "1b", 0.5, 0.5, 0.2416], ["Ti", "1b", 0.5, 0.5, 0.7411], ["Ti", "4d", 0.0998, 0.7013, 0.2429], ["Ti", "4d", 0.0993, 0.7022, 0.7397], ["O", "1b", 0.5, 0.5, 0.0165], ["O", "1b", 0.5, 0.5, 0.5164], ["O", "2c", 0, 0.5, 0.2608], ["O", "2c", 0, 0.5, 0.7574], ["O", "4d", 0.0986, 0.1975, 0.2635], ["O", "4d", 0.0991, 0.1987, 0.7583], ["O", "4d", 0.0995, 0.7013, 0.0177], ["O", "4d", 0.0988, 0.705, 0.5155], ["O", "4d", 0.3003, 0.6012, 0.26], ["O", "4d", 0.3, 0.6011, 0.7589]], "relaxed_in": "r²SCAN+D4", "starting_structure": "a guess, made by putting Sr on some of the Ba sites of a supercell of BaTiO3"}, "values": {"electronic_permittivity": "5.51 (in r²SCAN)", "static_permittivity": null, "refractive_index": "2.347 (in r²SCAN)", "birefringence": "0.135 (in r²SCAN)", "lowest_optical_vibration_at_Γ_in_cm⁻¹": -116, "highest_vibration_at_Γ_without_the_longitudinal_shift_in_cm⁻¹": 781, "highest_vibration_at_Γ_with_the_longitudinal_shift_in_cm⁻¹": 781}, "notes_on_the_results": {"notes": ["Electronic permittivity ε∞, with the ions held: 5.72 in the plane of a and b and 5.09 along c, with a mean of 5.51. Well below the gap and above the vibrations, the mean gives a refractive index of 2.347, and the birefringence is 0.135, with the lower index for a field along c.", "Born charges in e, as means over directions, with their range over an element's sites: Ba +2.75 to +2.76, Sr +2.57, Ti +6.39 to +6.42, O −3.17 to −2.81.", "The static permittivity is too unsure to count as a result. A vibration at Γ is imaginary, at 116i cm⁻¹, so in r²SCAN+D4 the crystal would distort, unless zero-point motion or heat holds it. The ions' response holds only at a minimum. From the electrons and the real vibrations alone, the static permittivity would be 8.78 in the plane of a and b and 24.2 along c, with a mean of 13.9.", "Optical vibrations at Γ, without the longitudinal shift, run from 116i to 781 cm⁻¹, and number 147. Other imaginary ones lie at 87i cm⁻¹. The lowest one's kinetic energy is 54% O and 45% Ti, and the highest one's 92% O. With the field that a long polar wave brings, the polar vibrations reach 776 cm⁻¹ at most, so the highest frequency is still the 781 of one that isn't polar.", "By site, the lowest vibration's kinetic energy is 18% Ti4, 18% Ti3 and 10% O10."], "on_the_method": {"caveats": ["The static permittivity is too unsure to count as a result. A vibration at Γ is imaginary, at 116i cm⁻¹, so in r²SCAN+D4 the crystal would distort, unless zero-point motion or heat holds it.", "Other imaginary ones lie at 87i cm⁻¹."]}}, "run_times": {"this_calculation": ["Our DFT code, r²SCAN+D4 finite-difference Γ-point phonons with their ground state (50 atoms, 36 k-points): 50 min on 16 vCPUs (AMD EPYC).", "Our DFT code, r²SCAN DFPT permittivity and Born charges with their ground state (50 atoms, 36 k-points, 4×4×4 k-mesh for the field's response in a reduced basis): 8.4 min on 16 vCPUs (AMD EPYC).", "Together these used 16 vCPU-hours."]}}